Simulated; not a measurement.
{"series": "Adsorption of the hydrides of Si, P, S and Cl on InP(100)-(2×2), ending in P dimers with one H each", "what_changes": "the element", "about": "These values are gathered from the members' own records, and the series may have further members that aren't given here. A pair of members is compared in the methods that have both. The methods disagree on it if two put it in opposite orders, each by more than any stated margin, and it's otherwise too close to tell if one is within that margin. Signs are counted likewise. A percentage is null where the mean size is within the margin. Agreement between methods doesn't show that they're right.", "quantities": [{"quantity": "adsorption energy, in eV", "methods_and_checks": ["Plane-wave PAW DFT, with one adsorbate in a periodic slab's cell. A learned potential proposed the poses, r²SCAN+rVV10 relaxed the best, and the other functionals took its lowest structure, which they relaxed again on metals and left as it was elsewhere, so another form may be lower in them. Each value is for the lowest structure found in which the adsorbate stays whole, counted from the clean slab and the free adsorbate, and is negative for binding. A member that reacted in every start, or in effect in its lowest structure, is missing. Reactions weren't searched for and no barrier was calculated, so a member with no remark on a lower product may be only metastable too. Members can also differ in their cell, as each one's coverage shows, and unlike surfaces in their slab's thickness and in how fully they're ended."], "members": [{"member": "SiH4", "note": "0.7 per nm²; no bond to the surface; its class is unchecked against measurements", "r²SCAN+rVV10": -0.29, "rev-vdW-DF2": -0.26, "RPBE-D3": -0.27, "HSE06-D3": -0.4, "ωB97M-V": -0.37}, {"member": "H2S", "note": "0.7 per nm²; no bond to the surface; its class is unchecked against measurements", "r²SCAN+rVV10": -0.38, "rev-vdW-DF2": -0.34, "RPBE-D3": -0.36, "HSE06-D3": -0.45, "ωB97M-V": -0.41}, {"member": "HCl", "note": "0.7 per nm²; no bond to the surface; its class is unchecked against measurements", "r²SCAN+rVV10": -0.41, "rev-vdW-DF2": -0.37, "RPBE-D3": -0.37, "HSE06-D3": -0.44, "ωB97M-V": -0.36}], "agreement": {"margin": 0.05, "all methods": {"on_each_member's_sign": {"agree": 3, "disagree": 0}, "on_each_pair's_order": {"agree": 0, "disagree": 0, "too_close_to_tell": 3}}, "rev-vdW-DF2 against r²SCAN+rVV10": {"on_each_member's_sign": {"agree": 3, "disagree": 0}, "on_each_pair's_order": {"agree": 2, "disagree": 0, "too_close_to_tell": 1}, "mean_difference": 0.0367, "mean_absolute_difference_as_percent_of_the_mean_size": 10.2, "mean_absolute_difference_in_changes_between_members_as_percent_of_their_mean_size": 8.3}, "RPBE-D3 against r²SCAN+rVV10": {"on_each_member's_sign": {"agree": 3, "disagree": 0}, "on_each_pair's_order": {"agree": 2, "disagree": 0, "too_close_to_tell": 1}, "mean_difference": 0.0267, "mean_absolute_difference_as_percent_of_the_mean_size": 7.4, "mean_absolute_difference_in_changes_between_members_as_percent_of_their_mean_size": 16.7}, "HSE06-D3 against r²SCAN+rVV10": {"on_each_member's_sign": {"agree": 3, "disagree": 0}, "on_each_pair's_order": {"agree": 0, "disagree": 0, "too_close_to_tell": 3}, "mean_difference": -0.07, "mean_absolute_difference_as_percent_of_the_mean_size": 19.4, "mean_absolute_difference_in_changes_between_members_as_percent_of_their_mean_size": 66.7}, "ωB97M-V against r²SCAN+rVV10": {"on_each_member's_sign": {"agree": 3, "disagree": 0}, "on_each_pair's_order": {"agree": 0, "disagree": 0, "too_close_to_tell": 3}, "mean_difference": -0.02, "mean_absolute_difference_as_percent_of_the_mean_size": 14.8, "mean_absolute_difference_in_changes_between_members_as_percent_of_their_mean_size": 108.3}}}]}